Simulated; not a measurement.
{"series": "The (110) films of RuAl (CsCl type)", "what_changes": "the thickness", "about": "These values are gathered from the members' own records, and the series may have further members that aren't given here. A pair of members is compared in the methods that have both. The methods disagree on it if two put it in opposite orders, each by more than any stated margin, and it's otherwise too close to tell if one is within that margin. Signs are counted likewise. A percentage is null where the mean size is within the margin. Agreement between methods doesn't show that they're right.", "quantities": [{"quantity": "the ballistic conductance per area along [001], in 1/(fΩ m²)", "methods_and_checks": [{"for": ["0.21 nm, of AlRu"], "about": "Plane-wave DFT in VASP, for perfect, free-standing cuts through the crystal, relaxed in r²SCAN in their shortest repeat, and scaled to each other method's lattice. Sizes are nominal. The ballistic conductance counts the open channels at 300 K, and isn't a resistivity. It hasn't been checked against measurements."}, {"for": ["0.42 nm, of Al2Ru2", "0.63 nm, of Al3Ru3", "0.84 nm, of Al4Ru4", "1.05 nm, of Al5Ru5", "1.48 nm, of Al7Ru7", "1.90 nm, of Al9Ru9", "2.32 nm, of Al11Ru11", "2.95 nm, of Al14Ru14", "4.01 nm, of Al19Ru19"], "about": "Plane-wave DFT in VASP, for perfect, free-standing cuts through the crystal, relaxed in r²SCAN in their shortest repeat, and scaled to each other method's lattice. PBEsol+SOC has spin–orbit coupling. Sizes are nominal. The ballistic conductance counts the open channels at 300 K, and isn't a resistivity. It hasn't been checked against measurements."}], "members": [{"member": "0.21 nm, of AlRu", "note": "It has moments in r²SCAN, unlike the bulk in these runs. r²SCAN tends to overestimate a metal's moments, so they may be too large or spurious.", "r²SCAN": 1.23, "PBEsol": 1.34, "RPBE": 1.24}, {"member": "0.42 nm, of Al2Ru2", "note": "It has moments in r²SCAN, unlike the bulk in these runs. r²SCAN tends to overestimate a metal's moments, so they may be too large or spurious. The methods differ by over half on the largest moment, which is part of their spread. In r²SCAN two starts ended in different states of the spins, and this is the lowest that we found. In r²SCAN its moments gain under 5 meV, and weren't checked on denser k-points, so the state with no spin may be as low. In r²SCAN a start from larger moments didn't settle or gave no result.", "r²SCAN": 0.92, "PBEsol": 0.93, "RPBE": 0.885, "PBEsol+SOC": 0.929}, {"member": "0.63 nm, of Al3Ru3", "r²SCAN": 1.02, "PBEsol": 1.08, "RPBE": 1.04, "PBEsol+SOC": 1.04}, {"member": "0.84 nm, of Al4Ru4", "note": "It has moments in r²SCAN, unlike the bulk in these runs. r²SCAN tends to overestimate a metal's moments, so they may be too large or spurious. The methods differ by over half on the largest moment, which is part of their spread.", "r²SCAN": 1.08, "PBEsol": 1.13, "RPBE": 1.09, "PBEsol+SOC": 1.09}, {"member": "1.05 nm, of Al5Ru5", "note": "It has moments in r²SCAN, unlike the bulk in these runs. r²SCAN tends to overestimate a metal's moments, so they may be too large or spurious. The methods differ by over half on the largest moment, which is part of their spread.", "r²SCAN": 1.13, "PBEsol": 1.15, "RPBE": 1.11, "PBEsol+SOC": 1.14}, {"member": "1.48 nm, of Al7Ru7", "note": "It has moments in r²SCAN, unlike the bulk in these runs. r²SCAN tends to overestimate a metal's moments, so they may be too large or spurious. The methods differ by over half on the largest moment, which is part of their spread.", "r²SCAN": 1.1, "PBEsol": 1.13, "RPBE": 1.07, "PBEsol+SOC": 1.1}, {"member": "1.90 nm, of Al9Ru9", "note": "It has moments in r²SCAN, unlike the bulk in these runs. r²SCAN tends to overestimate a metal's moments, so they may be too large or spurious. The methods differ by over half on the largest moment, which is part of their spread.", "r²SCAN": 1.18, "PBEsol": 1.23, "RPBE": 1.18, "PBEsol+SOC": 1.19}, {"member": "2.32 nm, of Al11Ru11", "note": "It has moments in r²SCAN, unlike the bulk in these runs. r²SCAN tends to overestimate a metal's moments, so they may be too large or spurious. The methods differ by over half on the largest moment, which is part of their spread.", "r²SCAN": 1.16, "PBEsol": 1.18, "RPBE": 1.13, "PBEsol+SOC": 1.16}, {"member": "2.95 nm, of Al14Ru14", "note": "It has moments in r²SCAN, unlike the bulk in these runs. r²SCAN tends to overestimate a metal's moments, so they may be too large or spurious. The methods differ by over half on the largest moment, which is part of their spread.", "r²SCAN": 1.18, "PBEsol": 1.2, "RPBE": 1.17, "PBEsol+SOC": 1.17}, {"member": "4.01 nm, of Al19Ru19", "r²SCAN": 1.21, "PBEsol": 1.23, "RPBE": 1.19, "PBEsol+SOC": 1.2}], "agreement": {"margin": 0.04, "all methods": {"on_each_member's_sign": {"agree": 10, "disagree": 0}, "on_each_pair's_order": {"agree": 31, "disagree": 0, "too_close_to_tell": 14}}, "PBEsol against r²SCAN": {"on_each_member's_sign": {"agree": 10, "disagree": 0}, "on_each_pair's_order": {"agree": 35, "disagree": 0, "too_close_to_tell": 10}, "mean_difference": 0.039, "mean_absolute_difference_as_percent_of_the_mean_size": 3.5, "mean_absolute_difference_in_changes_between_members_as_percent_of_their_mean_size": 29.2}, "RPBE against r²SCAN": {"on_each_member's_sign": {"agree": 10, "disagree": 0}, "on_each_pair's_order": {"agree": 33, "disagree": 0, "too_close_to_tell": 12}, "mean_difference": -0.0105, "mean_absolute_difference_as_percent_of_the_mean_size": 1.7, "mean_absolute_difference_in_changes_between_members_as_percent_of_their_mean_size": 21.4}, "PBEsol+SOC against r²SCAN": {"on_each_member's_sign": {"agree": 9, "disagree": 0}, "on_each_pair's_order": {"agree": 26, "disagree": 0, "too_close_to_tell": 10}, "mean_difference": 0.00433, "mean_absolute_difference_as_percent_of_the_mean_size": 0.8, "mean_absolute_difference_in_changes_between_members_as_percent_of_their_mean_size": 11.1}}}, {"quantity": "the ballistic conductance per area along [1-10], in 1/(fΩ m²)", "methods_and_checks": [{"for": ["0.21 nm, of AlRu"], "about": "Plane-wave DFT in VASP, for perfect, free-standing cuts through the crystal, relaxed in r²SCAN in their shortest repeat, and scaled to each other method's lattice. Sizes are nominal. The ballistic conductance counts the open channels at 300 K, and isn't a resistivity. It hasn't been checked against measurements."}, {"for": ["0.42 nm, of Al2Ru2", "0.63 nm, of Al3Ru3", "0.84 nm, of Al4Ru4", "1.05 nm, of Al5Ru5", "1.48 nm, of Al7Ru7", "1.90 nm, of Al9Ru9", "2.32 nm, of Al11Ru11", "2.95 nm, of Al14Ru14", "4.01 nm, of Al19Ru19"], "about": "Plane-wave DFT in VASP, for perfect, free-standing cuts through the crystal, relaxed in r²SCAN in their shortest repeat, and scaled to each other method's lattice. PBEsol+SOC has spin–orbit coupling. Sizes are nominal. The ballistic conductance counts the open channels at 300 K, and isn't a resistivity. It hasn't been checked against measurements."}], "members": [{"member": "0.21 nm, of AlRu", "note": "It has moments in r²SCAN, unlike the bulk in these runs. r²SCAN tends to overestimate a metal's moments, so they may be too large or spurious.", "r²SCAN": 1.62, "PBEsol": 1.78, "RPBE": 1.7}, {"member": "0.42 nm, of Al2Ru2", "note": "It has moments in r²SCAN, unlike the bulk in these runs. r²SCAN tends to overestimate a metal's moments, so they may be too large or spurious. The methods differ by over half on the largest moment, which is part of their spread. In r²SCAN two starts ended in different states of the spins, and this is the lowest that we found. In r²SCAN its moments gain under 5 meV, and weren't checked on denser k-points, so the state with no spin may be as low. In r²SCAN a start from larger moments didn't settle or gave no result.", "r²SCAN": 1.03, "PBEsol": 1.09, "RPBE": 1.03, "PBEsol+SOC": 1.08}, {"member": "0.63 nm, of Al3Ru3", "r²SCAN": 0.849, "PBEsol": 0.908, "RPBE": 0.868, "PBEsol+SOC": 0.798}, {"member": "0.84 nm, of Al4Ru4", "note": "It has moments in r²SCAN, unlike the bulk in these runs. r²SCAN tends to overestimate a metal's moments, so they may be too large or spurious. The methods differ by over half on the largest moment, which is part of their spread.", "r²SCAN": 0.831, "PBEsol": 0.831, "RPBE": 0.806, "PBEsol+SOC": 0.804}, {"member": "1.05 nm, of Al5Ru5", "note": "It has moments in r²SCAN, unlike the bulk in these runs. r²SCAN tends to overestimate a metal's moments, so they may be too large or spurious. The methods differ by over half on the largest moment, which is part of their spread.", "r²SCAN": 0.917, "PBEsol": 0.918, "RPBE": 0.895, "PBEsol+SOC": 0.863}, {"member": "1.48 nm, of Al7Ru7", "note": "It has moments in r²SCAN, unlike the bulk in these runs. r²SCAN tends to overestimate a metal's moments, so they may be too large or spurious. The methods differ by over half on the largest moment, which is part of their spread.", "r²SCAN": 0.878, "PBEsol": 0.903, "RPBE": 0.869, "PBEsol+SOC": 0.821}, {"member": "1.90 nm, of Al9Ru9", "note": "It has moments in r²SCAN, unlike the bulk in these runs. r²SCAN tends to overestimate a metal's moments, so they may be too large or spurious. The methods differ by over half on the largest moment, which is part of their spread.", "r²SCAN": 0.927, "PBEsol": 0.937, "RPBE": 0.92, "PBEsol+SOC": 0.855}, {"member": "2.32 nm, of Al11Ru11", "note": "It has moments in r²SCAN, unlike the bulk in these runs. r²SCAN tends to overestimate a metal's moments, so they may be too large or spurious. The methods differ by over half on the largest moment, which is part of their spread.", "r²SCAN": 0.916, "PBEsol": 0.935, "RPBE": 0.902, "PBEsol+SOC": 0.859}, {"member": "2.95 nm, of Al14Ru14", "note": "It has moments in r²SCAN, unlike the bulk in these runs. r²SCAN tends to overestimate a metal's moments, so they may be too large or spurious. The methods differ by over half on the largest moment, which is part of their spread.", "r²SCAN": 0.923, "PBEsol": 0.929, "RPBE": 0.911, "PBEsol+SOC": 0.865}, {"member": "4.01 nm, of Al19Ru19", "r²SCAN": 0.99, "PBEsol": 0.994, "RPBE": 0.958, "PBEsol+SOC": 0.914}], "agreement": {"margin": 0.04, "all methods": {"on_each_member's_sign": {"agree": 10, "disagree": 0}, "on_each_pair's_order": {"agree": 26, "disagree": 0, "too_close_to_tell": 19}}, "PBEsol against r²SCAN": {"on_each_member's_sign": {"agree": 10, "disagree": 0}, "on_each_pair's_order": {"agree": 28, "disagree": 0, "too_close_to_tell": 17}, "mean_difference": 0.0344, "mean_absolute_difference_as_percent_of_the_mean_size": 3.5, "mean_absolute_difference_in_changes_between_members_as_percent_of_their_mean_size": 24.5}, "RPBE against r²SCAN": {"on_each_member's_sign": {"agree": 10, "disagree": 0}, "on_each_pair's_order": {"agree": 31, "disagree": 0, "too_close_to_tell": 14}, "mean_difference": -0.0022, "mean_absolute_difference_as_percent_of_the_mean_size": 2.2, "mean_absolute_difference_in_changes_between_members_as_percent_of_their_mean_size": 16.2}, "PBEsol+SOC against r²SCAN": {"on_each_member's_sign": {"agree": 9, "disagree": 0}, "on_each_pair's_order": {"agree": 23, "disagree": 0, "too_close_to_tell": 13}, "mean_difference": -0.0447, "mean_absolute_difference_as_percent_of_the_mean_size": 6.1, "mean_absolute_difference_in_changes_between_members_as_percent_of_their_mean_size": 49.5}}}, {"quantity": "the excess energy over the bulk and any surplus element, for the nominal surface, as a mean of both faces, in J/m²", "methods_and_checks": [{"for": ["0.21 nm, of AlRu"], "about": "Plane-wave DFT in VASP, for perfect, free-standing cuts through the crystal, relaxed in r²SCAN in their shortest repeat, and scaled to each other method's lattice. Sizes are nominal. The ballistic conductance counts the open channels at 300 K, and isn't a resistivity. It hasn't been checked against measurements."}, {"for": ["0.42 nm, of Al2Ru2", "0.63 nm, of Al3Ru3", "0.84 nm, of Al4Ru4", "1.05 nm, of Al5Ru5", "1.48 nm, of Al7Ru7", "1.90 nm, of Al9Ru9", "2.32 nm, of Al11Ru11", "2.95 nm, of Al14Ru14", "4.01 nm, of Al19Ru19"], "about": "Plane-wave DFT in VASP, for perfect, free-standing cuts through the crystal, relaxed in r²SCAN in their shortest repeat, and scaled to each other method's lattice. PBEsol+SOC has spin–orbit coupling. Sizes are nominal. The ballistic conductance counts the open channels at 300 K, and isn't a resistivity. It hasn't been checked against measurements."}], "members": [{"member": "0.21 nm, of AlRu", "note": "It has moments in r²SCAN, unlike the bulk in these runs. r²SCAN tends to overestimate a metal's moments, so they may be too large or spurious.", "r²SCAN": 2.31, "PBEsol": 2.57, "RPBE": 2.03}, {"member": "0.42 nm, of Al2Ru2", "note": "It has moments in r²SCAN, unlike the bulk in these runs. r²SCAN tends to overestimate a metal's moments, so they may be too large or spurious. The methods differ by over half on the largest moment, which is part of their spread. In r²SCAN two starts ended in different states of the spins, and this is the lowest that we found. In r²SCAN its moments gain under 5 meV, and weren't checked on denser k-points, so the state with no spin may be as low. In r²SCAN a start from larger moments didn't settle or gave no result.", "r²SCAN": 2.53, "PBEsol": 2.58, "RPBE": 2.12}, {"member": "0.63 nm, of Al3Ru3", "r²SCAN": 2.41, "PBEsol": 2.52, "RPBE": 2.05}, {"member": "0.84 nm, of Al4Ru4", "note": "It has moments in r²SCAN, unlike the bulk in these runs. r²SCAN tends to overestimate a metal's moments, so they may be too large or spurious. The methods differ by over half on the largest moment, which is part of their spread.", "r²SCAN": 2.42, "PBEsol": 2.52, "RPBE": 2.05}, {"member": "1.05 nm, of Al5Ru5", "note": "It has moments in r²SCAN, unlike the bulk in these runs. r²SCAN tends to overestimate a metal's moments, so they may be too large or spurious. The methods differ by over half on the largest moment, which is part of their spread.", "r²SCAN": 2.46, "PBEsol": 2.54, "RPBE": 2.08}, {"member": "1.48 nm, of Al7Ru7", "note": "It has moments in r²SCAN, unlike the bulk in these runs. r²SCAN tends to overestimate a metal's moments, so they may be too large or spurious. The methods differ by over half on the largest moment, which is part of their spread.", "r²SCAN": 2.44, "PBEsol": 2.53, "RPBE": 2.06}, {"member": "1.90 nm, of Al9Ru9", "note": "It has moments in r²SCAN, unlike the bulk in these runs. r²SCAN tends to overestimate a metal's moments, so they may be too large or spurious. The methods differ by over half on the largest moment, which is part of their spread.", "r²SCAN": 2.45, "PBEsol": 2.55, "RPBE": 2.08}, {"member": "2.32 nm, of Al11Ru11", "note": "It has moments in r²SCAN, unlike the bulk in these runs. r²SCAN tends to overestimate a metal's moments, so they may be too large or spurious. The methods differ by over half on the largest moment, which is part of their spread.", "r²SCAN": 2.45, "PBEsol": 2.54, "RPBE": 2.07}, {"member": "2.95 nm, of Al14Ru14", "note": "It has moments in r²SCAN, unlike the bulk in these runs. r²SCAN tends to overestimate a metal's moments, so they may be too large or spurious. The methods differ by over half on the largest moment, which is part of their spread.", "r²SCAN": 2.45, "PBEsol": 2.54, "RPBE": 2.07}, {"member": "4.01 nm, of Al19Ru19", "r²SCAN": 2.45, "PBEsol": 2.54, "RPBE": 2.07}], "agreement": {"margin": 0.03, "all methods": {"on_each_member's_sign": {"agree": 10, "disagree": 0}, "on_each_pair's_order": {"agree": 7, "disagree": 3, "too_close_to_tell": 35}}, "PBEsol against r²SCAN": {"on_each_member's_sign": {"agree": 10, "disagree": 0}, "on_each_pair's_order": {"agree": 7, "disagree": 3, "too_close_to_tell": 35}, "mean_difference": 0.106, "mean_absolute_difference_as_percent_of_the_mean_size": 4.3, "mean_absolute_difference_in_changes_between_members_as_percent_of_their_mean_size": 86.9}, "RPBE against r²SCAN": {"on_each_member's_sign": {"agree": 10, "disagree": 0}, "on_each_pair's_order": {"agree": 14, "disagree": 0, "too_close_to_tell": 31}, "mean_difference": -0.369, "mean_absolute_difference_as_percent_of_the_mean_size": 15.1, "mean_absolute_difference_in_changes_between_members_as_percent_of_their_mean_size": 55.4}}}]}